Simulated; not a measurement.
{"material": "P-43m Cu₃NbSe₄(100) on Pm-3m SrTiO₃(100)", "family": "junctions of semiconductors and insulators", "design": {"substrate": "SrTiO3", "film": "Cu3NbSe4", "fit": 1}, "method": "One abrupt interface between two stoichiometric slabs in vacuum, at 0 K, with the film strained to the substrate. Indices are on the axes of each space group's standard setting. Each crystal was relaxed beforehand in r²SCAN+rVV10 in VASP. The learned potential PET-MAD ranked its faces and endings, and with D3 chose the arrangement, and but for magnetic metals and some other magnets set the film's thinning and inner displacements and each slab's far face, which DFT holds as they are. r²SCAN+rVV10 in our DFT code (PAW, 480 eV, dipole correction) relaxed up to 6 Å on each side of the interface, and the same atoms of each slab alone, for up to three pairs of endings. The values are those of the pair with the highest work of separation less the cost of its two cuts, which is the potential's less what the bare slabs gain in DFT. That pair's bare film is then compared, by its shape, with a table, made once beforehand, of the substrates that this library's calculations relaxed for the same cut of its face. Here the most like of them lies clearly above the lowest in a cell that tiles this one, of those with no more paired anions. So the film is also started from that lowest slab, strained to fit, and relaxed and run in the same way as the search's. It ends 0.21 J/m² lower, so the work of separation, the film's bare levels and the dipole are that film's. The field that carries the film's band edges to the interface in the joined cell is still fitted with the search's own film. Band edges are those of the unstrained bulk crystals in HSE06, plus any spin–orbit shift, lined up by the atoms' potentials in each slab's middle, and followed to the interface along any field there. The spin–orbit shifts of SrTiO₃ and Cu₃NbSe₄ are from r²SCAN in VASP.", "check_against_measurements": {"summary": "The valence offsets were compared with published measurements on 103 pairs, whatever face was measured, and the conduction offsets on 40, many of them derived from measured gaps. They were 0.91 and 0.93 eV off (root mean square). Half of the valence offsets were within 0.38 eV, but 19 missed by over 1 eV, and the worst by 3.9 eV. Sorted afterwards, those with a face that is said to be made neutral by a partly filled plane, or with a warning of a field, did no better than predicting no change, and those with a gap of over 6 eV were about 1.2 eV off. The work and the dipole are unchecked. About a fifth of the library was added after this comparison: most of its magnets, ordered alloys and semimetals, every crystal of over 24 atoms, and those with Pr, Nd or a noble gas.", "properties": {"valence offset": {"bar": "missed, with a mean error in a change of 0.92 eV, against a bar of 0.35 and 1.76 for predicting no change", "least_change_taken_as_resolved": "0.95 eV"}, "conduction offset": {"bar": "missed, with a mean error in a change of 0.70 eV, against a bar of 0.35 and 1.42 for predicting no change", "least_change_taken_as_resolved": "0.95 eV"}}}, "warnings": ["Nothing tests how far the two crystals would react in time, or whether this interface could be grown. Other faces, endings or oxygen contents can give very different values."], "caution": "Some of these results are doubtful; see the notes after them.", "substrate": {"formula": "SrTiO3", "space_group": "Pm-3m", "lattice_lengths_A": [3.902, 3.902, 3.902], "face": "(100)", "cells_in_the_ending": 1, "outer_planes_before_relaxing": "TiO₂, SrO at 2.0 Å", "on_the_relaxed_bare_face": "each element's outermost atom lies at a depth of 0.0 Å for O, 0.1 Å for Ti and 1.8 Å for Sr", "hse06_gap_eV": 3.34, "r2scan_rvv10_gap_without_spin_orbit_coupling_eV": 2.27, "spin_orbit_coupling_included": true, "bare_ionisation_energy_eV": 7.15, "bare_electron_affinity_eV": 3.81}, "film": {"formula": "Cu3NbSe4", "space_group": "P-43m", "lattice_lengths_A": [5.622, 5.622, 5.622], "face": "(100)", "cells_in_the_ending": 2, "outer_planes_before_relaxing": "Cu, Se₄ at 1.4 Å, Cu₄Nb₂ at 2.8 Å", "on_the_relaxed_bare_face": "each element's outermost atom lies at a depth of 0.0 Å for Se, 1.4 Å for Cu and 1.5 Å for Nb", "note": "The lattice lengths are the unstrained crystal's, and the bare levels the strained film's.", "hse06_gap_eV": 2.15, "r2scan_rvv10_gap_without_spin_orbit_coupling_eV": 1.51, "spin_orbit_coupling_included": true, "bare_ionisation_energy_eV": 6.23, "bare_electron_affinity_eV": 4.08}, "fit": "2 cells of Cu₃NbSe₄(100) on 4 of SrTiO₃(100), with [011] along [010], in 60.9 Å² and 164 atoms; the film is strained by −1.8% and −1.8% in the plane and +1.1% along its normal", "values": {"valence_offset_eV": 1.22, "conduction_offset_eV": 0.03, "work_of_separation_J_per_m2": 0.73, "shortest_distance_across_A": 1.85, "interface_dipole_eV": 0.3, "alignment": "between types I and II, as the two conduction edges are nearly level"}, "standard_errors": {"valence_offset_eV": 0.47, "conduction_offset_eV": 0.47, "shortest_distance_across_A": 0.01, "interface_dipole_eV": 0.81}, "definitions": {"valence_offset_eV": "The film's valence edge less the substrate's.", "conduction_offset_eV": "The film's conduction edge less the substrate's.", "work_of_separation_J_per_m2": "The energy to part the interface into two relaxed slabs, with the film still strained.", "shortest_distance_across_A": "The shortest distance between an atom of the substrate and one of the film.", "interface_dipole_eV": "How far joining raises the film's levels against the substrate's, from where a common vacuum level puts them.", "standard_errors": "Rough allowances for tied endings or joined cells, a field in a slab, charge in r²SCAN's bands or a semimetal's gap on the k-mesh. They aren't statistical, and leave out the method's own error."}, "search": ["the learned potential PET-MAD, with D3's dispersion, relaxed 32 placings of 2 pairs of endings, and has a work of separation of 1.01 J/m² for this one, against its own bare slabs", "SrTiO₃ ends, before relaxing and in one cell of its face, in TiO₂, SrO at 2.0 Å", "Cu₃NbSe₄(100) is made neutral by a partly filled outer plane, and ends, before relaxing and in 2 cells of its face, in Cu, Se₄ at 1.4 Å, Cu₄Nb₂ at 2.8 Å"], "other_endings": ["with SrTiO₃ ending in SrO, TiO₂ at 2.0 Å, the search's own cells rank 0.00 J/m² behind in the same DFT, and that pair was taken no further", "another pair of endings ties with the first, in this ranking or in the potential's alone, so its values could have come first"], "bonding": "shortest distance across 1.85 Å (Cu–O, the film's atom first); contacts within 1.17 times their covalent radii and 0.7 Å of both atoms' shortest: Cu–O 1.6 per nm² at 1.85 Å, Se–Ti 6.6 per nm² at 2.94–3.10 Å", "structure": {"cell_A": [[7.804, 0.0, 0.0], [0.0, 7.804, 0.0], [0.0, 0.0, 56.0]], "symbols": "Sr O Ti O O Sr O Ti O O Sr O Ti O O Sr O Ti O O Sr O Ti O O Sr O Ti O O Sr O Ti O O Sr O Ti O O Sr O Ti O O Sr O Ti O O Sr O Ti O O Sr O Ti O O Sr O Ti O O Sr O Ti O O Sr O Ti O O Sr O Ti O O Sr O Ti O O Sr O Ti O O Sr O Ti O O Sr O Ti O O Cu Se Se Se Se Cu Cu Nb Cu Cu Nb Se Se Se Se Cu Cu Se Se Se Se Cu Cu Nb Cu Cu Nb Se Se Se Se Cu Cu Se Se Se Se Cu Cu Nb Cu Cu Nb Se Se Se Se Cu Cu Se Se Se Se Cu Cu Nb Cu Cu Nb Se Se Se Se Cu", "substrate_atoms": 100, "positions_from_the_learned_potential_A": [[0.0, 0.0, 7.52], [1.95, 1.95, 7.31], [1.95, 1.95, 9.21], [7.8, 1.95, 9.25], [1.95, 7.8, 9.25], [0.0, 0.0, 11.26], [1.95, 1.95, 11.22], [1.95, 1.95, 13.16], [0.0, 1.95, 13.16], [1.95, 0.0, 13.16], [0.0, 0.0, 15.11], [1.95, 1.95, 15.11], [1.95, 1.95, 17.06], [0.0, 1.95, 17.06], [1.95, 0.0, 17.06], [0.0, 0.0, 19.01], [1.95, 1.95, 19.01], [1.92, 1.92, 20.96], [0.02, 1.83, 20.97], [2.11, 0.01, 20.95], [7.77, 7.8, 22.97], [1.99, 1.96, 22.9], [1.86, 1.86, 24.8], [0.03, 1.98, 24.77], [1.96, 0.04, 24.82], [0.0, 3.9, 7.52], [1.95, 5.85, 7.31], [1.95, 5.85, 9.21], [7.8, 5.85, 9.25], [1.95, 3.9, 9.25], [0.0, 3.9, 11.26], [1.95, 5.85, 11.22], [1.95, 5.85, 13.16], [0.0, 5.85, 13.16], [1.95, 3.9, 13.16], [0.0, 3.9, 15.11], [1.95, 5.85, 15.11], [1.95, 5.85, 17.06], [0.0, 5.85, 17.06], [1.95, 3.9, 17.06], [0.0, 3.9, 19.01], [1.95, 5.85, 19.01], [1.9, 5.83, 20.93], [0.02, 6.0, 20.93], [1.84, 3.92, 20.95], [7.79, 3.82, 22.96], [1.94, 5.88, 22.89], [1.87, 5.77, 24.74], [0.01, 5.9, 24.82], [1.95, 3.96, 24.81], [3.91, 0.0, 7.52], [5.85, 1.95, 7.31], [5.85, 1.95, 9.21], [3.9, 1.95, 9.25], [5.85, 7.8, 9.25], [3.9, 0.0, 11.26], [5.85, 1.95, 11.22], [5.85, 1.95, 13.16], [3.9, 1.95, 13.16], [5.85, 0.0, 13.16], [3.9, 0.0, 15.11], [5.85, 1.95, 15.11], [5.85, 1.95, 17.06], [3.9, 1.95, 17.06], [5.85, 0.0, 17.06], [3.9, 0.0, 19.01], [5.85, 1.95, 19.01], [5.8, 1.92, 20.95], [3.92, 2.1, 20.94], [5.74, 0.01, 20.95], [3.88, 7.78, 23.0], [5.85, 1.97, 22.9], [5.77, 1.86, 24.8], [3.94, 1.99, 24.82], [5.87, 0.04, 24.81], [3.91, 3.9, 7.52], [5.85, 5.85, 7.31], [5.85, 5.85, 9.21], [3.9, 5.85, 9.25], [5.85, 3.9, 9.25], [3.9, 3.9, 11.26], [5.85, 5.85, 11.22], [5.85, 5.85, 13.16], [3.9, 5.85, 13.16], [5.85, 3.9, 13.16], [3.9, 3.9, 15.11], [5.85, 5.85, 15.11], [5.85, 5.85, 17.06], [3.9, 5.85, 17.06], [5.85, 3.9, 17.06], [3.9, 3.9, 19.01], [5.85, 5.85, 19.01], [5.81, 5.82, 20.93], [3.92, 5.73, 20.96], [6.01, 3.92, 20.95], [3.88, 3.86, 23.01], [5.89, 5.87, 22.89], [5.93, 5.76, 24.74], [3.92, 5.89, 24.75], [5.88, 3.96, 24.81], [0.0, 2.06, 48.69], [0.02, 0.04, 47.56], [0.02, 4.08, 47.56], [3.92, 3.97, 47.6], [3.92, 0.15, 47.6], [5.84, 0.13, 46.15], [2.02, 0.14, 46.14], [0.02, 2.06, 46.09], [2.01, 3.99, 46.15], [5.83, 3.99, 46.14], [3.92, 5.96, 46.23], [2.01, 2.06, 44.68], [5.84, 2.06, 44.69], [5.89, 5.96, 44.75], [1.95, 5.96, 44.75], [0.02, 2.06, 43.33], [3.92, 5.97, 43.33], [0.02, 0.08, 41.92], [0.01, 4.05, 41.93], [3.93, 3.98, 41.92], [3.91, 0.14, 41.93], [5.87, 0.12, 40.49], [1.97, 0.12, 40.48], [0.02, 2.06, 40.49], [1.97, 4.02, 40.49], [5.88, 4.02, 40.48], [3.92, 5.97, 40.49], [2.0, 2.07, 39.05], [5.84, 2.06, 39.05], [5.9, 5.98, 39.05], [1.94, 5.96, 39.05], [0.02, 2.06, 37.64], [3.92, 5.97, 37.64], [0.02, 0.08, 36.24], [0.01, 4.05, 36.24], [3.93, 3.98, 36.24], [3.91, 0.14, 36.24], [5.87, 0.12, 34.81], [1.97, 0.12, 34.8], [0.02, 2.06, 34.8], [1.97, 4.02, 34.81], [5.88, 4.02, 34.8], [3.92, 5.97, 34.8], [2.0, 2.07, 33.37], [5.84, 2.06, 33.37], [5.9, 5.98, 33.37], [1.94, 5.96, 33.37], [0.02, 2.07, 31.95], [3.92, 5.97, 32.0], [0.02, 0.1, 30.54], [0.02, 4.03, 30.53], [3.92, 3.97, 30.63], [3.92, 0.16, 30.63], [5.84, 0.16, 29.16], [2.01, 0.16, 29.16], [0.03, 2.06, 29.06], [2.01, 3.97, 29.15], [5.84, 3.98, 29.15], [3.92, 5.96, 29.23], [2.05, 2.06, 27.71], [5.81, 2.06, 27.71], [5.93, 5.97, 27.77], [1.9, 5.97, 27.78], [3.91, 6.01, 26.6]], "relaxed_positions_A": [[0.0, 0.0, 7.52], [1.95, 1.95, 7.31], [1.95, 1.95, 9.21], [7.8, 1.95, 9.25], [1.95, 7.8, 9.25], [0.0, 0.0, 11.26], [1.95, 1.95, 11.22], [1.95, 1.95, 13.16], [0.0, 1.95, 13.16], [1.95, 0.0, 13.16], [0.0, 0.0, 15.11], [1.95, 1.95, 15.11], [1.95, 1.95, 17.06], [0.0, 1.95, 17.06], [1.95, 0.0, 17.06], [0.0, 0.0, 19.01], [1.95, 1.95, 19.01], [1.98, 1.93, 20.95], [-0.01, 1.85, 20.96], [2.05, 0.01, 20.94], [7.79, 7.81, 22.97], [1.97, 1.96, 22.91], [1.88, 1.87, 24.8], [0.03, 1.98, 24.78], [1.96, 0.03, 24.82], [0.0, 3.9, 7.52], [1.95, 5.85, 7.31], [1.95, 5.85, 9.21], [7.8, 5.85, 9.25], [1.95, 3.9, 9.25], [0.0, 3.9, 11.26], [1.95, 5.85, 11.22], [1.95, 5.85, 13.16], [0.0, 5.85, 13.16], [1.95, 3.9, 13.16], [0.0, 3.9, 15.11], [1.95, 5.85, 15.11], [1.95, 5.85, 17.06], [0.0, 5.85, 17.06], [1.95, 3.9, 17.06], [0.0, 3.9, 19.01], [1.95, 5.85, 19.01], [1.98, 5.83, 20.93], [-0.01, 5.98, 20.93], [1.82, 3.91, 20.95], [7.8, 3.83, 22.96], [1.94, 5.88, 22.89], [1.88, 5.78, 24.73], [0.01, 5.89, 24.8], [1.96, 3.96, 24.81], [3.91, 0.0, 7.52], [5.85, 1.95, 7.31], [5.85, 1.95, 9.21], [3.9, 1.95, 9.25], [5.85, 7.8, 9.25], [3.9, 0.0, 11.26], [5.85, 1.95, 11.22], [5.85, 1.95, 13.16], [3.9, 1.95, 13.16], [5.85, 0.0, 13.16], [3.9, 0.0, 15.11], [5.85, 1.95, 15.11], [5.85, 1.95, 17.06], [3.9, 1.95, 17.06], [5.85, 0.0, 17.06], [3.9, 0.0, 19.01], [5.85, 1.95, 19.01], [5.86, 1.93, 20.95], [3.89, 2.08, 20.94], [5.72, 0.01, 20.95], [3.89, 7.79, 23.0], [5.84, 1.97, 22.91], [5.78, 1.87, 24.8], [3.93, 1.98, 24.82], [5.87, 0.03, 24.82], [3.91, 3.9, 7.52], [5.85, 5.85, 7.31], [5.85, 5.85, 9.21], [3.9, 5.85, 9.25], [5.85, 3.9, 9.25], [3.9, 3.9, 11.26], [5.85, 5.85, 11.22], [5.85, 5.85, 13.16], [3.9, 5.85, 13.16], [5.85, 3.9, 13.16], [3.9, 3.9, 15.11], [5.85, 5.85, 15.11], [5.85, 5.85, 17.06], [3.9, 5.85, 17.06], [5.85, 3.9, 17.06], [3.9, 3.9, 19.01], [5.85, 5.85, 19.01], [5.88, 5.83, 20.93], [3.89, 5.75, 20.95], [5.96, 3.91, 20.95], [3.9, 3.86, 23.01], [5.86, 5.87, 22.89], [5.93, 5.78, 24.73], [3.91, 5.9, 24.77], [5.87, 3.96, 24.81], [0.0, 2.06, 48.74], [0.02, 0.04, 47.61], [0.02, 4.08, 47.6], [3.92, 3.97, 47.64], [3.92, 0.15, 47.64], [5.84, 0.13, 46.19], [2.02, 0.14, 46.19], [0.02, 2.06, 46.14], [2.01, 3.98, 46.19], [5.83, 3.98, 46.19], [3.92, 5.96, 46.27], [2.01, 2.06, 44.73], [5.84, 2.06, 44.73], [5.89, 5.96, 44.79], [1.95, 5.96, 44.8], [0.02, 2.06, 43.37], [3.92, 5.96, 43.37], [0.02, 0.08, 41.97], [0.01, 4.04, 41.97], [3.93, 3.98, 41.97], [3.91, 0.14, 41.97], [5.87, 0.11, 40.54], [1.97, 0.11, 40.52], [0.02, 2.06, 40.53], [1.97, 4.01, 40.54], [5.88, 4.01, 40.52], [3.92, 5.96, 40.53], [2.0, 2.07, 39.09], [5.84, 2.06, 39.09], [5.9, 5.97, 39.09], [1.94, 5.96, 39.09], [0.02, 2.06, 37.69], [3.92, 5.96, 37.69], [0.02, 0.08, 36.28], [0.01, 4.04, 36.29], [3.93, 3.98, 36.28], [3.91, 0.14, 36.29], [5.87, 0.11, 34.86], [1.97, 0.11, 34.84], [0.02, 2.06, 34.85], [1.97, 4.01, 34.86], [5.88, 4.01, 34.84], [3.92, 5.96, 34.85], [2.0, 2.07, 33.41], [5.84, 2.06, 33.41], [5.9, 5.97, 33.41], [1.94, 5.96, 33.41], [0.02, 2.06, 31.98], [3.92, 5.96, 32.05], [0.02, 0.09, 30.58], [0.02, 4.03, 30.57], [3.92, 3.96, 30.67], [3.92, 0.16, 30.68], [5.83, 0.16, 29.2], [2.01, 0.16, 29.2], [0.02, 2.06, 29.09], [2.01, 3.96, 29.19], [5.83, 3.96, 29.19], [3.92, 5.96, 29.27], [2.04, 2.06, 27.74], [5.81, 2.06, 27.74], [5.92, 5.97, 27.82], [1.92, 5.96, 27.83], [3.91, 5.99, 26.62]], "largest_force_eV_per_A": 0.061}, "notes_on_the_results": {"warnings": ["Cu₃NbSe₄'s bare levels, and so the dipole, are those of its partly filled plane, and may be far from a real surface's. So may the line-up, where the crystals hardly bond.", "Alone, the slab of Cu₃NbSe₄ has rearranged, moving an atom of Cu by 4.0 Å. Its bare levels are that slab's, and the work is measured against it.", "The joined cell is the search's own, and wasn't started again from the lower bare film, so it may not be the lowest. A lower one would have a higher work, and could have another line-up and dipole.", "The comparison with measurements had each search's own bare slabs and joined cell, so it doesn't test a work that is found this way."]}, "run_times": ["structure search with the learned potential PET-MAD and D3 (164 atoms): 324 s on 16 vCPUs (AMD EPYC).", "r²SCAN+rVV10 potentials and edges of a bulk crystal in our DFT code, 2 runs (5 to 8 atoms): 4 to 6 s each on 16 vCPUs (AMD EPYC).", "HSE06 band edges of a bulk crystal in our DFT code, 2 runs (5 to 8 atoms): 5 to 23 s each on 16 vCPUs (AMD EPYC, Intel Xeon).", "r²SCAN+rVV10 relaxation of a slab in our DFT code, 5 runs (64 to 164 atoms): 34 to 1,181 s each on 16 vCPUs (AMD EPYC, Intel Xeon).", "r²SCAN+rVV10 single point of a slab in our DFT code, 5 runs (64 to 164 atoms): 43 to 813 s each on 16 vCPUs (AMD EPYC, Intel Xeon).", "r²SCAN+rVV10 relaxation of the film that starts from the table's slab in our DFT code (64 atoms): 87 s on 16 vCPUs (Intel Xeon).", "r²SCAN+rVV10 single point of the film that starts from the table's slab in our DFT code (64 atoms): 97 s on 16 vCPUs (Intel Xeon).", "HSE06 band edges of SrTiO₃, at listed points and over the zone, in our DFT code (5 atoms): 12 s on 16 vCPUs (Intel Xeon).", "HSE06 band edges of Cu₃NbSe₄, at listed points and over the zone, in our DFT code (8 atoms): 19 s on 16 vCPUs (AMD EPYC)."]}